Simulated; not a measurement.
{"property": "structure and energy of a dislocation's core", "host": "C", "host_structure": "diamond-cubic", "dislocation": "perfect screw dislocation", "burgers_vector": "1/2⟨110⟩, 2.52 Å long", "line": "⟨110⟩", "form": "glide set, reconstructed with a double period", "series": "The perfect screw dislocation by host and by form, and the dislocations of diamond.", "cell": "A periodic cell of 576 atoms, 10.1 Å long along the line, has two straight dislocations of opposite sign. Each lies 12 Å from the nearest other, and the cell was strained to cancel its mean stress, except along the line. They were begun undissociated, and the cell is too small for widely split partials.", "method": "Plane-wave PAW DFT, at 0 K, with no vibrations or spin–orbit coupling. Every run has a cutoff of 330 eV (the middle of its fade, and below the program's default for many elements) and Gaussian smearing of 0.01 eV. r²SCAN relaxed the structures, at its own lattice. The values in HSE06 and a dielectric-dependent r²SCAN hybrid (17.3% exact exchange, which is 1/ε∞ in r²SCAN) are single points on those. Each supercell's energy follows the DFT code's search for lower electronic states, magnetic ones included. Forces are under 0.005 eV/Å on a 1×1×1 k-mesh that is shifted by a quarter step. The final energies and bands are on Γ-centred meshes, of 1×1×4 in r²SCAN, and 1×1×2 in HSE06 and the dielectric-dependent r²SCAN hybrid.", "search": "Classical potentials, fitted to other crystals of this sort or to this one, relaxed 7580 starts from elasticity, some after heating. DFT relaxed 2 of their low or well-known forms. It also relaxed 3 from further searches in this crystal or its relatives, by DFT or with a potential's help. The learned potential PET-MAD then relaxed 320 random leaps from the lowest, and DFT relaxed 1 of its other forms. Only neutral cells of this period were tried.", "definition": "Energies are for each Å of one dislocation, as the mean of the two. The excess is over the same atoms in the perfect crystal, and depends on this cell. The core's energy is that less the array's anisotropic elastic energy, such that a lone dipole of width d along x has 2 E_core + 2 K ln(d/b). So it depends on the choice of b as the core's radius. The excess volume is the cell's over the crystal's for the same atoms, at the crystal's length along the line. Forms are compared by the core's energy, with r²SCAN's elastic energies in every method.", "known_errors": "This kind of calculation missed its check against measurements. Only 4 of 11 HSE06 level depths were within a factor of 1.5 (median error 61%), and those of partials in CdTe, ZnSe and GaN, which charge each other in these cells, were 680–850% too deep. r²SCAN matched 9 of 11 imaged forms, no better than guessing, missing AlN's edge and GaN's mixed core. Two spacings in CdTe were 1% and 11% too wide. Energies and bond lengths are unchecked. For the lowest forms of 12 partials and Lomer dislocations, a cell with 1.8 times the atoms changed the core's energy by 0.005 eV/Å (2%) on average, and the array's HSE06 gap by 0.05 eV (5%). Split and metallic cores can change several times as much. In 19 random cases, twice as many leaps from another seed found a lower form twice, by up to 0.015 eV/Å (4%), and once missed the first search's, by 0.07 eV/Å (12%). In 58 tests of r²SCAN, PBEsol and RPBE on small cells, these settings gave forces within 0.5% of those at 600 eV with the default cores.", "doubts": ["Some of these results are doubtful; see the notes after them."], "excess_energy_eV_per_ang": {"r²SCAN": 3.337, "HSE06": 3.419, "dielectric-dependent r²SCAN hybrid": 3.475}, "agreement": "They span 0.138 eV/Å, or 4% of their mean size.", "in_r²SCAN": {"core_energy_eV_per_ang": 1.598, "elastic_energy_eV_per_ang": 1.739, "prefactor_K_eV_per_ang": 1.703, "excess_volume_ang3_per_ang": 1.8, "crystal": {"lattice_ang": {"a": 3.56}, "stiffness_GPa": {"C11": 1115, "C12": 120, "C44": 589}}}, "forms": {"energy_over_r²SCAN's_lowest_form_eV_per_ang": {"a bonding from a further search, split or spread over 5 Å": {"r²SCAN": 0.0, "HSE06": 0.0, "dielectric-dependent r²SCAN hybrid": 0.0}, "glide set, reconstructed with a double period": {"r²SCAN": 0.183, "HSE06": 0.182, "dielectric-dependent r²SCAN hybrid": 0.179}, "another bonding, which relaxed from the start 'shuffle set, in the middle of a six-membered ring' (rings as seen along the line)": {"r²SCAN": 0.34, "HSE06": 0.372, "dielectric-dependent r²SCAN hybrid": 0.329}}, "agreement": "No method puts another form more than 0.005 eV/Å below r²SCAN's lowest."}, "Kohn_Sham_levels": {"about": "In eV above the perfect crystal's valence edge, as the potential at the atoms farthest from the cores places it, and at the mesh's k-points. Each lowest_empty_level includes any fall that r²SCAN finds on a mesh with 3×3 points across the line, which catches valleys away from Γ. They include the shifts from the array's strain. Where has_gap is false, bands overlap or are partly filled. bands has up to four filled and four empty ones that reach into the gap (in a magnetic cell each is one spin's), each as its lowest and highest level, its filling, and at its end nearest mid-gap its shares within 2.3 bonds of each core (where an even spread gives 0.11).", "r²SCAN": {"crystal's_gap": 4.38, "highest_filled_level": 0.08, "lowest_empty_level": 3.56, "has_gap": true}, "HSE06": {"crystal's_gap": 5.29, "highest_filled_level": 0.09, "lowest_empty_level": 4.53, "has_gap": true, "bands": [[-0.09, 0.09, 1.0, 0.1, 0.1], [4.53, 4.6, 0.0, 0.3, 0.31], [4.53, 4.67, 0.0, 0.31, 0.3], [4.65, 4.68, 0.0, 0.33, 0.33], [4.65, 4.81, 0.0, 0.33, 0.33]]}, "dielectric-dependent r²SCAN hybrid": {"crystal's_gap": 5.59, "highest_filled_level": 0.08, "lowest_empty_level": 4.79, "has_gap": true}}, "structure_in_r²SCAN": {"about": "z is along the line, and y normal to {111}. The atoms nearest to a core are given as element, x, y and z in Å from its middle, and Löwdin charge in e (less the cell's mean). Atoms count as bonded within 1.2 times the crystal's bond.", "cell_ang": [[13.34, -12.37, 1.26], [13.03, 12.37, -1.26], [0.0, 0.0, 10.07]], "one of the two cores": {"period_ang": 5.03, "in_10.07_ang_of_line": {"rings_of_3_4_5_or_7_atoms": {"5": 8, "7": 16}, "atoms_without_their_four_usual_neighbours": {}}, "shortest_and_longest_bonds_ang": {"C–C": [1.44, 1.81]}, "least_and_greatest_bond_angle_deg": [93, 124], "least_and_greatest_Voronoi_volume_percent_over_the_crystal's": [-3.5, 8.7], "atoms": ["C 0.55 -0.35 2.62 -0.01", "C 0.55 -0.35 7.65 -0.01", "C 0.51 -0.40 9.47 -0.01", "C 0.51 -0.40 4.43 -0.01", "C -0.55 0.35 0.10 -0.01", "C -0.55 0.35 5.14 -0.01", "C -0.52 0.40 1.91 -0.01", "C -0.52 0.40 6.95 -0.01", "C 1.87 0.20 4.96 -0.01", "C 1.87 0.20 9.99 -0.01", "C -1.87 -0.20 2.44 -0.01", "C -1.87 -0.20 7.48 -0.01", "C 0.46 -1.83 7.12 -0.02", "C 0.46 -1.83 2.09 -0.02", "C -0.46 1.83 4.61 -0.02", "C -0.46 1.83 9.64 -0.02", "C 1.92 0.22 2.52 0.01", "C 1.92 0.22 7.56 0.01", "C -1.92 -0.22 0.01 0.01", "C -1.92 -0.22 5.04 0.01", "C -0.45 1.88 2.01 0.01", "C -0.45 1.88 7.04 0.01", "C 0.45 -1.88 4.52 0.01", "C 0.45 -1.88 9.56 0.01", "C 1.81 1.75 5.31 0.00", "C 1.81 1.75 0.28 0.00", "C -1.81 -1.75 7.83 0.00", "C -1.81 -1.75 2.80 0.00", "C 1.02 2.31 9.28 0.00", "C 1.02 2.31 4.25 0.00", "C -1.02 -2.31 6.76 0.00", "C -1.02 -2.31 1.73 0.00", "C 1.82 1.77 2.81 0.00", "C 1.82 1.77 7.84 0.00", "C -1.82 -1.77 0.29 0.00", "C -1.82 -1.77 5.33 0.00", "C 1.03 2.32 6.75 0.00", "C 1.03 2.32 1.72 0.00", "C -1.03 -2.32 4.23 0.00", "C -1.03 -2.32 9.27 0.00"]}}, "notes_on_the_results": {"doubts": ["The lowest form found is the glide-set core with one bond turned in each period. Its two dislocations lie off even spacing. "]}, "run_times": ["r²SCAN relaxations of a clean dipole's atoms and cell, in the DFT code, 4 runs (576 atoms): 492 to 1,007 s each on 8 vCPUs (AMD EPYC, Intel Xeon).", "r²SCAN band edges of a clean dipole, in the DFT code, 2 runs (576 atoms): 28 to 70 s each on 16 vCPUs (AMD EPYC).", "r²SCAN band edges of a clean dipole, in the DFT code (576 atoms): 18 s on one H100.", "r²SCAN single point of a clean dipole, with a search for lower electronic states, in the DFT code (576 atoms): 336 s on 16 vCPUs (AMD EPYC).", "HSE06 single point of a clean dipole, with a search for lower electronic states, in the DFT code (576 atoms): 21 s on one H100.", "dielectric-dependent r²SCAN hybrid single point of a clean dipole, with a search for lower electronic states, in the DFT code (576 atoms): 25 s on one H100.", "a search for other forms of the cores, with the learned potential PET-MAD, 2 runs (576 atoms): 1,324 to 1,433 s each on 16 vCPUs (AMD EPYC).", "r²SCAN single point of the perfect supercell, with a search for lower electronic states, in the DFT code (576 atoms): 198 s on 16 vCPUs (AMD EPYC).", "HSE06 single point of the perfect supercell, with a search for lower electronic states, in the DFT code (576 atoms): 17 s on one H100.", "dielectric-dependent r²SCAN hybrid single point of the perfect supercell, with a search for lower electronic states, in the DFT code (576 atoms): 23 s on one H100."]}